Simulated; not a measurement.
{"formula": "Sr8AuSb5", "space_group": "I-4", "property": "band gap", "method": {"name": "HSE06, without phonons or spin–orbit coupling, but for the values that name the coupling", "program": "dft", "known_error": "In our tests on 150 semiconductors to which it gave 1 to 4 eV, HSE06 missed the measured gap by 0.3 eV on average, and was up to about 1 eV too narrow in ionic ones."}, "notes": ["HSE06's band edges were sought on its k-mesh, at points where the ground state's bands lie at or near their edges, and where its own levels pointed to a narrower gap. So a place that symmetry doesn't fix is usually taken from those bands, and is only rough.", "The change that spin–orbit coupling makes to the gap is from HSE06 made self-consistent with it.", "In our tests on 16 gaps under 4 eV, HSE06 with the coupling was 0.2 eV narrower than measured on average, and it can be 1 eV narrower in an ionic crystal.", "Coordinates of k are in the reciprocal axes of the conventional cell."], "values": {"band_gap_eV": 1.23, "gap_type": "indirect", "valence_top_at": "Γ", "conduction_bottom_at": "zone-boundary point k = (0.5, 0, 0.5)", "least_direct_gap_eV": 1.4, "least_direct_gap_at": "near k = (0.02, 0.47, 0.18)", "band_gap_with_spin_orbit_eV": 0.91, "least_direct_gap_with_spin_orbit_eV": 1.11}, "structure": {"cell": {"a": 9.911, "c": 9.913}, "sites": [["Sr", "8g", 0.0721, 0.328, 0.9507], ["Sr", "8g", 0.0756, 0.1824, 0.3136], ["Au", "2a", 0, 0, 0], ["Sb", "2c", 0, 0.5, 0.25], ["Sb", "8g", 0.1309, 0.2505, 0.6319]], "relaxed_in": "r²SCAN+rVV10", "starting_structure": "a guess, made by putting other elements into another crystal's structure, and relaxing or resizing it with learned potentials"}, "ground_state": {"method": "r²SCAN+rVV10", "program": "dft", "energy_above_hull_meV_per_atom": 0, "band_gap_eV": 0.97, "band_gap_with_spin_orbit_eV": 0.68, "magnetic_order": "none"}, "run_times": {"this_property": ["HSE06 single point with band energies, 2 runs (14 atoms, bands at 2 k-points): 22 s (2×2×2 k-mesh) and 58 s (32 k-points) on 16 vCPUs.", "HSE06+SOC single point with band energies (14 atoms, 2×2×2 k-mesh, bands at 2 k-points): 85 s on 32 vCPUs (AMD EPYC).", "Together these used 67 vCPU-minutes."]}}